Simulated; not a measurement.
{"formula": "FrSeF6", "space_group": "R-3m", "property": "effective masses", "method": {"name": "r²SCAN without spin–orbit coupling or phonons, as the bare bands' conductivity masses, averaged over each edge's carriers at 300 K", "program": "The DFT code and BoltzTraP2 26.3.1"}, "notes": ["A carrier's mass is the harmonic mean over directions.", "The distance to the next band is the least at one k-point, among the states within 0.1 eV of the edge.", "The masses are averaged over magnetic domains.", "The moments are held in their order, which a real crystal may have lost at 300 K. Another order, even of nearly the same energy, can halve or double a heavy mass.", "The remaining notes are on the crystal's structure and ground state.", "Nearly all the compounds of Fr from which the hull is built are copies of like elements' compounds, so a missing competing phase is likelier than usual.", "r²SCAN can choose the wrong magnetic order, or give one to a crystal that really has none."], "caution": "Some of these results are doubtful; see the notes after them.", "structure": {"cell": {"a": 8.087, "c": 8.166}, "sites": [["Fr", "3a", 0, 0, 0], ["Se", "3b", 0, 0, 0.5], ["F", "18h", 0.106, 0.894, 0.6308]], "relaxed_in": "r²SCAN", "starting_structure": "a guess, made by putting other elements into another crystal's structure, with its cell estimated from like compounds, by learned potentials and a fit to DFT's volumes"}, "values": {"electron_mass_mₑ": 6.8, "electron_masses_by_direction_mₑ": {"in the ab plane": 6.3, "along c": 7.7}, "electron_density_of_states_mass_mₑ": 4.5, "effective_density_of_conduction_states_at_300_K_per_cm3": 2.4e+20, "distance_to_the_next_conduction_band_of_its_spin_eV": 4.69, "hole_mass_mₑ": 24, "hole_masses_by_direction_mₑ": {"in the ab plane": 23, "along c": 26}, "hole_density_of_states_mass_mₑ": 21, "effective_density_of_valence_states_at_300_K_per_cm3": 2.3e+21, "distance_to_the_next_valence_band_of_its_spin_eV": 2.95}, "ground_state": {"method": "r²SCAN", "program": "dft", "energy_above_hull_meV_per_atom": 29, "magnetic_order": "antiferromagnetic", "kind_of_order_is_decided_in_this_method": false}, "notes_on_the_results": {"notes": ["The gap of these bands, 0.77 eV, is well under HSE06's, 1.77, so their edges may be other states than the real ones, or have other shapes.", "The magnetic cell is twice as large as the crystal's primitive cell. That folds the bands, so the next band can be the same one, brought from another wavevector.", "The remaining notes are on the crystal's structure and ground state.", "The magnetic order is undecided, since the lowest states are too close to rank with confidence.", "The gap depends on the order: in r²SCAN and on the same k-points, another state, with a net moment of 1.0 μB per formula unit, has a gap that is 0.26 eV narrower.", "Where a spin is spread over several atoms, as here, the gap in r²SCAN was typically about half of HSE06's in our tests."], "on_the_method": {"known_error": "We have no test on magnets or on bands as narrow as its electrons' and holes', whose masses depend strongly on the functional, and whose real carriers often hop as small polarons."}}, "run_times": {"this_property": ["r²SCAN single point with band energies, 4 runs (16 atoms, 216 k-points, spin-polarised): from 29 s (bands at 188 k-points) to 98 s (bands at 320 k-points) on 16 vCPUs, summing to 4.3 min.", "BoltzTraP2, band interpolation and Boltzmann transport (16 atoms, 4 bands, 205 irreducible k-points): 3 s on 4 vCPUs (AMD EPYC).", "Together these used 69 vCPU-minutes."]}}